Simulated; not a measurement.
{"material": "amorphous Si₆₇La₂₅Ta₈ oxide", "family": "silicate, aluminate and oxynitride glasses", "design": {"Al": 0, "Mg": 0, "Sr": 0, "La": 25, "Y": 0, "Sc": 0, "Ta": 8, "Ti": 0, "nitrogen": 0}, "nominal_atomic_percent": {"Si": 22.98, "La": 8.58, "Ta": 2.74, "O": 65.69}, "method": "One small cell of this glass, which a learned potential quenched from the melt. r²SCAN in the DFT code relaxed the atoms without spin, in a cell whose volume the potential had set, and HSE06 was run on the result. A gap lies between a cell's highest filled and lowest empty levels at Γ, so tail and defect states count. The formation energy is from the elements' crystals and O₂ and N₂ molecules, with no correction. The quench is many orders of magnitude faster than any real melt's, and the glass has no hydrogen or pores, so a deposited film may be denser or lighter. This composition may crystallise or unmix when it is really melted.", "check_against_measurements": "None of these values has been checked against measurements.", "atoms_in_the_cell": {"La": 7, "O": 54, "Si": 18, "Ta": 3}, "shows_crystalline_order": false, "formation_energy_ev_per_atom": -3.122, "r2scan_gap_ev": 4.085, "hse06_gap_ev": 5.254, "relaxation": {"converged": true, "steps": 8, "energy_change_ev": -0.242, "largest_force_left_ev_per_angstrom": 0.036}, "structure_from_the_learned_potential": {"cubic_cell_side_angstrom": 10.718, "positions_angstrom": {"La": [[1.989, 4.271, 8.25], [6.705, 1.134, 4.116], [1.524, 1.448, 1.345], [10.382, 2.233, 5.657], [7.144, 4.324, 6.364], [0.257, 8.337, 0.617], [5.994, 7.403, 3.008]], "O": [[0.091, 2.599, 3.293], [1.364, 10.233, 10.42], [3.43, 8.352, 3.238], [6.915, 7.225, 6.389], [10.167, 9.046, 3.427], [5.27, 10.042, 3.784], [4.839, 9.52, 1.346], [9.796, 6.935, 10.061], [0.733, 4.569, 5.885], [7.477, 5.512, 9.529], [5.999, 9.623, 9.653], [6.319, 0.909, 0.45], [8.634, 2.811, 7.506], [1.098, 0.593, 5.895], [4.634, 7.425, 5.257], [9.185, 8.444, 5.988], [2.707, 6.377, 8.54], [0.715, 3.887, 1.121], [0.368, 2.408, 8.264], [10.303, 6.623, 4.588], [3.532, 2.975, 7.381], [8.009, 8.569, 8.387], [3.939, 5.241, 2.675], [2.959, 4.299, 10.437], [5.637, 3.096, 2.926], [1.753, 6.663, 1.038], [8.995, 6.263, 7.593], [7.153, 7.698, 0.185], [3.834, 0.372, 10.195], [3.246, 8.564, 9.827], [3.01, 3.056, 2.223], [10.078, 0.375, 1.777], [5.196, 5.345, 6.903], [9.847, 4.396, 9.282], [8.549, 9.892, 10.559], [1.066, 5.047, 3.266], [3.74, 3.331, 4.748], [4.824, 7.811, 7.885], [6.645, 5.452, 1.361], [6.651, 5.368, 4.064], [3.726, 0.84, 5.863], [7.917, 2.39, 1.966], [8.02, 7.721, 3.701], [7.862, 10.397, 2.418], [4.966, 6.48, 10.156], [9.07, 1.95, 10.087], [8.047, 3.243, 4.471], [5.821, 2.365, 6.005], [2.876, 0.169, 2.568], [9.251, 4.75, 2.431], [2.16, 6.69, 4.972], [2.641, 9.171, 5.668], [2.539, 10.367, 7.963], [9.062, 0.536, 4.48]], "Si": [[9.355, 10.457, 3.124], [2.463, 10.644, 6.354], [9.629, 2.82, 8.798], [0.897, 5.71, 4.781], [5.324, 6.906, 6.659], [5.229, 10.487, 0.075], [9.409, 7.935, 4.431], [6.5, 6.205, 10.641], [3.903, 7.245, 9.119], [4.137, 3.681, 3.212], [8.304, 7.678, 7.094], [9.076, 5.81, 9.196], [2.706, 10.071, 9.521], [4.19, 2.401, 6.056], [3.138, 7.938, 4.805], [7.457, 8.939, 9.858], [10.679, 4.009, 2.565], [4.044, 9.85, 2.778]], "Ta": [[8.223, 0.952, 0.783], [7.436, 4.168, 2.842], [2.435, 4.958, 1.325]]}}, "structure_relaxed_by_dft": {"cubic_cell_side_angstrom": 10.718, "positions_angstrom": {"La": [[2.013, 4.323, 8.18], [6.689, 1.07, 4.157], [1.52, 1.483, 1.327], [10.424, 2.217, 5.664], [7.124, 4.295, 6.412], [0.319, 8.347, 0.619], [5.907, 7.275, 2.973]], "O": [[0.108, 2.607, 3.261], [1.382, 10.242, 10.383], [3.416, 8.316, 3.243], [6.918, 7.081, 6.414], [10.105, 9.016, 3.419], [5.191, 10.102, 3.781], [4.819, 9.526, 1.352], [9.809, 6.955, 10.088], [0.705, 4.587, 5.904], [7.494, 5.539, 9.508], [5.986, 9.618, 9.678], [6.337, 0.894, 0.469], [8.682, 2.842, 7.515], [1.142, 0.584, 5.909], [4.63, 7.386, 5.249], [9.097, 8.456, 5.972], [2.71, 6.429, 8.584], [0.731, 3.944, 1.118], [0.417, 2.436, 8.295], [10.222, 6.615, 4.6], [3.484, 2.928, 7.352], [7.94, 8.527, 8.384], [3.981, 5.235, 2.677], [2.982, 4.374, 10.458], [5.662, 3.078, 2.949], [1.81, 6.707, 1.064], [9.051, 6.283, 7.606], [7.173, 7.698, 0.198], [3.845, 0.411, 10.217], [3.314, 8.606, 9.836], [3.036, 3.05, 2.192], [10.097, 0.339, 1.755], [5.119, 5.3, 6.892], [9.873, 4.422, 9.296], [8.535, 9.915, 10.508], [1.049, 5.073, 3.291], [3.724, 3.316, 4.723], [4.843, 7.795, 7.867], [6.638, 5.44, 1.349], [6.644, 5.354, 4.072], [3.773, 0.836, 5.818], [7.952, 2.39, 1.935], [7.92, 7.75, 3.701], [7.854, 10.407, 2.394], [4.992, 6.494, 10.162], [9.1, 1.973, 10.091], [8.068, 3.234, 4.471], [5.814, 2.394, 5.988], [2.755, 0.071, 2.532], [9.24, 4.741, 2.462], [2.108, 6.721, 5.002], [2.688, 9.18, 5.679], [2.618, 10.408, 7.959], [9.074, 0.534, 4.458]], "Si": [[9.34, 10.451, 3.097], [2.519, 10.658, 6.349], [9.674, 2.845, 8.8], [0.852, 5.726, 4.796], [5.303, 6.849, 6.654], [5.225, 10.49, 0.088], [9.318, 7.932, 4.422], [6.526, 6.208, 10.641], [3.928, 7.271, 9.124], [4.151, 3.662, 3.2], [8.277, 7.642, 7.097], [9.105, 5.833, 9.207], [2.744, 10.096, 9.516], [4.182, 2.408, 6.037], [3.139, 7.931, 4.822], [7.443, 8.934, 9.864], [10.689, 4.033, 2.567], [3.986, 9.827, 2.767]], "Ta": [[8.241, 0.955, 0.771], [7.45, 4.13, 2.909], [2.449, 4.976, 1.329]]}}, "run_times": ["a learned potential's quench at 7 K/ps in LAMMPS, 4 melts to a run, 4 runs (397 to 402 atoms): 3,836 to 3,899 s each on 4 vCPUs (AMD EPYC).", "a learned potential's quench of 6 small cells in LAMMPS (76 atoms): 138 s on 4 vCPUs (AMD EPYC).", "r²SCAN relaxation, 6 runs (76 to 82 atoms): 37 to 124 s each on 16 vCPUs (AMD EPYC, Intel Xeon).", "r²SCAN single point, 6 runs (76 to 82 atoms): 6 to 10 s each on 16 vCPUs (AMD EPYC, Intel Xeon).", "HSE06 single point, 6 runs (76 to 82 atoms): 13 to 24 s each on 16 vCPUs (AMD EPYC, Intel Xeon)."]}